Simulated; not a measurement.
{"series": "Single impacts of Ar at 25 eV on a rearranged form of amorphous Al₂O₃ with F, along the normal", "what_changes": "the aim", "about": "These values are gathered from the members' own records, and the series may have further members that aren't given here. A pair of members is compared in the methods that have both. The methods disagree on it if two put it in opposite orders, each by more than any stated margin, and it's otherwise too close to tell if one is within that margin. Signs are counted likewise. A percentage is null where the mean size is within the margin. Agreement between methods doesn't show that they're right.", "quantities": [{"quantity": "the share of its energy that the projectile takes away, in %", "methods_and_checks": ["Each value is from one trajectory of a neutral atom into a slab at rest, by Born–Oppenheimer dynamics in VASP in the functional that is named. It hasn't been checked against measurements. The periodic cells are small, which can change what leaves and the damage. Such cells were tested against much larger ones with Ar, on a learned potential. Where either cell lost an atom off its top, both lost as many in about 70%. The counts of broken bonds differed by 28% of their mean. Bonds are judged by distance."], "members": [{"member": "a point 0.1 Å from the highest Al atom", "note": "In r²SCAN: The Ar is reflected, and keeps 1.15 eV (4.6% of its energy). Nothing else leaves within 238 fs. Once relaxed, atoms of the slab that have moved by over 1 Å: 1 Al and 1 F (the deepest began level with the host's top). The furthest move is 2.64 Å. Bonds between its remaining atoms that are broken: 2 Al–F. New ones: 2 Al–F (1.70 to 1.79 Å).", "r²SCAN": 4.6}, {"member": "a point 0.1 Å from the highest atom, which is F", "note": "In r²SCAN: The Ar is reflected, and keeps 1.26 eV (5.0% of its energy). Nothing else leaves within 325 fs. Once relaxed, atoms of the slab that have moved by over 1 Å: 1 Al and 1 F (the deepest began level with the host's top). The furthest move is 3.22 Å. Bonds between its remaining atoms that are broken: 2 Al–F. New ones: 2 Al–F and 1 Al–O (1.76 to 1.98 Å).", "r²SCAN": 5.0}, {"member": "a point 0.1 Å from the middle of the widest gap between the top atoms", "note": "In r²SCAN: The Ar is reflected, and keeps 2.03 eV (8.1% of its energy). Nothing else leaves within 260 fs. No bond is left broken or new.", "r²SCAN": 8.1}, {"member": "point 1 of an evenly scattered sequence", "note": "In r²SCAN: The Ar is reflected, and keeps 3.77 eV (15.1% of its energy). Nothing else leaves within 227 fs. No bond is left broken or new.", "r²SCAN": 15.1}, {"member": "point 2 of an evenly scattered sequence", "note": "In r²SCAN: The Ar is reflected, and keeps 1.51 eV (6.0% of its energy). Nothing else leaves within 261 fs. No bond is left broken or new.", "r²SCAN": 6.0}]}, {"quantity": "the projectile's greatest depth beneath the host's highest atom, in Å", "methods_and_checks": ["Each value is from one trajectory of a neutral atom into a slab at rest, by Born–Oppenheimer dynamics in VASP in the functional that is named. It hasn't been checked against measurements."], "members": [{"member": "a point 0.1 Å from the highest Al atom", "r²SCAN": -1.19}, {"member": "a point 0.1 Å from the highest atom, which is F", "r²SCAN": -0.31}, {"member": "a point 0.1 Å from the middle of the widest gap between the top atoms", "r²SCAN": 0.2}, {"member": "point 1 of an evenly scattered sequence", "r²SCAN": 0.44}, {"member": "point 2 of an evenly scattered sequence", "r²SCAN": 0.45}]}, {"quantity": "the greatest kinetic energy of any of the slab's atoms, in eV", "methods_and_checks": ["Each value is from one trajectory of a neutral atom into a slab at rest, by Born–Oppenheimer dynamics in VASP in the functional that is named. It hasn't been checked against measurements."], "members": [{"member": "a point 0.1 Å from the highest Al atom", "r²SCAN": 12.47}, {"member": "a point 0.1 Å from the highest atom, which is F", "r²SCAN": 15.52}, {"member": "a point 0.1 Å from the middle of the widest gap between the top atoms", "r²SCAN": 8.08}, {"member": "point 1 of an evenly scattered sequence", "r²SCAN": 5.62}, {"member": "point 2 of an evenly scattered sequence", "r²SCAN": 7.2}]}, {"quantity": "the potential energy at the step with the greatest force on the projectile, in eV", "methods_and_checks": ["Single points in VASP on structures from one r²SCAN trajectory for each member, counted from the slab at rest and the projectile far away. All the methods share those structures, and what an impact leaves is partly chance, so their agreement doesn't make a jump between members a trend. No such energy has been checked against a measurement."], "members": [{"member": "a point 0.1 Å from the highest Al atom", "r²SCAN": 6.68, "r²SCAN+rVV10": 6.59, "PBEsol": 6.3, "RPBE": 7.0}, {"member": "a point 0.1 Å from the highest atom, which is F", "r²SCAN": 10.06, "r²SCAN+rVV10": 9.98, "PBEsol": 9.56, "RPBE": 10.33}, {"member": "a point 0.1 Å from the middle of the widest gap between the top atoms", "r²SCAN": 13.52, "r²SCAN+rVV10": 13.37, "PBEsol": 13.01, "RPBE": 14.27}, {"member": "point 1 of an evenly scattered sequence", "r²SCAN": 7.97, "r²SCAN+rVV10": 7.78, "PBEsol": 7.49, "RPBE": 8.49, "HSE06": 8.08}, {"member": "point 2 of an evenly scattered sequence", "r²SCAN": 13.69, "r²SCAN+rVV10": 13.52, "PBEsol": 13.13, "RPBE": 14.47}], "agreement": {"margin": 0.2, "all methods": {"on_each_member's_sign": {"agree": 5, "disagree": 0}, "on_each_pair's_order": {"agree": 9, "disagree": 0, "too_close_to_tell": 1}}, "r²SCAN+rVV10 against r²SCAN": {"on_each_member's_sign": {"agree": 5, "disagree": 0}, "on_each_pair's_order": {"agree": 9, "disagree": 0, "too_close_to_tell": 1}, "mean_difference": -0.136, "mean_absolute_difference_as_percent_of_the_mean_size": 1.3, "mean_absolute_difference_in_changes_between_members_as_percent_of_their_mean_size": 1.5}, "PBEsol against r²SCAN": {"on_each_member's_sign": {"agree": 5, "disagree": 0}, "on_each_pair's_order": {"agree": 9, "disagree": 0, "too_close_to_tell": 1}, "mean_difference": -0.486, "mean_absolute_difference_as_percent_of_the_mean_size": 4.7, "mean_absolute_difference_in_changes_between_members_as_percent_of_their_mean_size": 2.0}, "RPBE against r²SCAN": {"on_each_member's_sign": {"agree": 5, "disagree": 0}, "on_each_pair's_order": {"agree": 9, "disagree": 0, "too_close_to_tell": 1}, "mean_difference": 0.528, "mean_absolute_difference_as_percent_of_the_mean_size": 5.1, "mean_absolute_difference_in_changes_between_members_as_percent_of_their_mean_size": 7.4}}}, {"quantity": "the lasting energy of the relaxed slab and of all that left it, in eV", "methods_and_checks": ["Single points in VASP on structures from one r²SCAN trajectory for each member, counted from the slab at rest and the projectile far away. All the methods share those structures, and what an impact leaves is partly chance, so their agreement doesn't make a jump between members a trend. No such energy has been checked against a measurement. The periodic cells are small, which can change what leaves and the damage. Such cells were tested against much larger ones with Ar, on a learned potential. Where either cell lost an atom off its top, both lost as many in about 70%. The counts of broken bonds differed by 28% of their mean. Bonds are judged by distance."], "members": [{"member": "a point 0.1 Å from the highest Al atom", "r²SCAN": 1.4, "r²SCAN+rVV10": 1.4, "PBEsol": 1.28, "RPBE": 1.15}, {"member": "a point 0.1 Å from the highest atom, which is F", "r²SCAN": 1.61, "r²SCAN+rVV10": 1.59, "PBEsol": 1.41, "RPBE": 1.48}, {"member": "a point 0.1 Å from the middle of the widest gap between the top atoms", "note": "No bond is left broken or new."}, {"member": "point 1 of an evenly scattered sequence", "note": "No bond is left broken or new."}, {"member": "point 2 of an evenly scattered sequence", "note": "No bond is left broken or new."}], "agreement": {"margin": 0.3, "all methods": {"on_each_member's_sign": {"agree": 2, "disagree": 0}, "on_each_pair's_order": {"agree": 0, "disagree": 0, "too_close_to_tell": 1}}, "r²SCAN+rVV10 against r²SCAN": {"on_each_member's_sign": {"agree": 2, "disagree": 0}, "on_each_pair's_order": {"agree": 0, "disagree": 0, "too_close_to_tell": 1}, "mean_difference": -0.01, "mean_absolute_difference_as_percent_of_the_mean_size": 0.7, "mean_absolute_difference_in_changes_between_members_as_percent_of_their_mean_size": null}, "PBEsol against r²SCAN": {"on_each_member's_sign": {"agree": 2, "disagree": 0}, "on_each_pair's_order": {"agree": 0, "disagree": 0, "too_close_to_tell": 1}, "mean_difference": -0.16, "mean_absolute_difference_as_percent_of_the_mean_size": 10.6, "mean_absolute_difference_in_changes_between_members_as_percent_of_their_mean_size": null}, "RPBE against r²SCAN": {"on_each_member's_sign": {"agree": 2, "disagree": 0}, "on_each_pair's_order": {"agree": 0, "disagree": 0, "too_close_to_tell": 1}, "mean_difference": -0.19, "mean_absolute_difference_as_percent_of_the_mean_size": 12.6, "mean_absolute_difference_in_changes_between_members_as_percent_of_their_mean_size": null}}}]}